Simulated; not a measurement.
{"series": "Solutes and the host's own atoms diffusing along the Σ9 (114)[1-10] symmetric tilt boundary of W (bcc)", "what_changes": "the moving element", "about": "These values are gathered from the members' own records, and the series may have further members that aren't given here. A pair of members is compared in the methods that have both. The methods disagree on it if two put it in opposite orders, each by more than any stated margin, and it's otherwise too close to tell if one is within that margin. Signs are counted likewise. A percentage is null where the mean size is within the margin. Agreement between methods doesn't show that they're right.", "quantities": [{"quantity": "activation energy in the easiest direction, in eV", "methods_and_checks": [{"for": ["H", "B", "C", "N", "O", "F", "Mg", "Al", "Si", "P", "S", "Cl", "Ti", "Ni", "Cu", "Mo", "Ru", "Ta", "W's own atoms", "Re"], "about": "r²SCAN forms and saddles in the DFT code, from a learned potential's search, with the other methods as single points on those structures, scaled to their own lattices. They're at 0 K, with one defect in a small periodic cell. Each activation energy counts from the lowest state in its own cell, so a boundary that binds the mover can have a higher one than the crystal and still carry more. H, B, C, N and O were made to travel only as interstitials. This sort missed its lab check, of activation energies in metals. Differences between guests in one metal were off by 0.41 eV, or 148% of their measured size. Differences between metals' self-diffusion were off by 0.50 eV, or 54% of their measured size. Most guests' measurements are of the triple product, which includes segregation, and were compared with the route's top over the guest in the perfect crystal. The median of three of our higher-energy boundaries stood for a polycrystal. Each was taken in its easiest direction, though a real polycrystal needs the harder ones too."}, {"for": ["Co"], "about": "r²SCAN forms and saddles in the DFT code, from a learned potential's search, with the other methods as single points on those structures, scaled to their own lattices. They're at 0 K, with one defect in a small periodic cell. Each activation energy counts from the lowest state in its own cell, so a boundary that binds the mover can have a higher one than the crystal and still carry more. H, B, C, N and O were made to travel only as interstitials. This sort missed its lab check, of activation energies in metals. Differences between guests in one metal were off by 0.41 eV, or 148% of their measured size. Differences between metals' self-diffusion were off by 0.50 eV, or 54% of their measured size. Most guests' measurements are of the triple product, which includes segregation, and were compared with the route's top over the guest in the perfect crystal. The median of three of our higher-energy boundaries stood for a polycrystal. Each was taken in its easiest direction, though a real polycrystal needs the harder ones too."}], "members": [{"member": "H", "r²SCAN": 0.24, "PBEsol": 0.28, "RPBE": 0.23}, {"member": "B", "r²SCAN": 2.18, "PBEsol": 2.15, "RPBE": 2.04}, {"member": "C", "r²SCAN": 1.7, "PBEsol": 1.82, "RPBE": 1.63}, {"member": "N", "r²SCAN": 0.94, "PBEsol": 1.01, "RPBE": 0.89}, {"member": "O", "r²SCAN": 0.99, "PBEsol": 0.99, "RPBE": 0.87}, {"member": "F", "r²SCAN": 0.92, "PBEsol": 0.87, "RPBE": 0.88}, {"member": "Mg", "r²SCAN": 3.61, "PBEsol": 3.6, "RPBE": 3.55}, {"member": "Al", "r²SCAN": 2.56, "PBEsol": 2.48, "RPBE": 2.37}, {"member": "Si", "r²SCAN": 2.11, "PBEsol": 2.07, "RPBE": 1.9}, {"member": "P", "r²SCAN": 1.61, "PBEsol": 1.6, "RPBE": 1.54}, {"member": "S", "r²SCAN": 1.44, "PBEsol": 1.4, "RPBE": 1.34}, {"member": "Cl", "r²SCAN": 1.63, "PBEsol": 1.52, "RPBE": 1.53}, {"member": "Ti", "r²SCAN": 3.17, "PBEsol": 2.95, "RPBE": 3.03}, {"member": "Co", "r²SCAN": 1.94, "PBEsol": 1.79, "RPBE": 1.72}, {"member": "Ni", "r²SCAN": 1.82, "PBEsol": 1.81, "RPBE": 1.71}, {"member": "Cu", "r²SCAN": 1.95, "PBEsol": 1.92, "RPBE": 1.82}, {"member": "Mo", "r²SCAN": 2.75, "PBEsol": 2.67, "RPBE": 2.62}, {"member": "Ru", "r²SCAN": 2.63, "PBEsol": 2.56, "RPBE": 2.46}, {"member": "Ta", "note": "For Ta as an interstitial, or on a site beside an interstitial W atom, at the boundary: its highest hop along [1-10] moves 4 atoms at once, by 8.2 Å in all, in a cell only 9.0 Å wide, so its barrier may depend on that width.", "r²SCAN": 3.92, "PBEsol": 3.78, "RPBE": 3.76}, {"member": "W's own atoms", "r²SCAN": 2.6, "PBEsol": 2.49, "RPBE": 2.39}, {"member": "Re", "r²SCAN": 3.1, "PBEsol": 2.99, "RPBE": 2.91}], "agreement": {"margin": 0.05, "PBEsol against r²SCAN": {"on_each_member's_sign": {"agree": 21, "disagree": 0}, "on_each_pair's_order": {"agree": 200, "disagree": 0, "too_close_to_tell": 10}, "mean_difference": -0.0505, "mean_absolute_difference_as_percent_of_the_mean_size": 3.5, "mean_absolute_difference_in_changes_between_members_as_percent_of_their_mean_size": 8.1}, "RPBE against r²SCAN": {"on_each_member's_sign": {"agree": 21, "disagree": 0}, "on_each_pair's_order": {"agree": 202, "disagree": 0, "too_close_to_tell": 8}, "mean_difference": -0.125, "mean_absolute_difference_as_percent_of_the_mean_size": 6.0, "mean_absolute_difference_in_changes_between_members_as_percent_of_their_mean_size": 6.6}}}, {"quantity": "segregation energy of the lowest state, in eV (negative where it's bound)", "methods_and_checks": [{"for": ["H", "B", "C", "N", "O", "F", "Mg", "Al", "Si", "P", "S", "Cl", "Ti", "Ni", "Cu", "Mo", "Ru", "Ta", "Re"], "about": "r²SCAN forms and saddles in the DFT code, from a learned potential's search, with the other methods as single points on those structures, scaled to their own lattices. They're at 0 K, with one defect in a small periodic cell. Each activation energy counts from the lowest state in its own cell, so a boundary that binds the mover can have a higher one than the crystal and still carry more. H, B, C, N and O were made to travel only as interstitials. This sort missed its lab check, of activation energies in metals. Differences between guests in one metal were off by 0.41 eV, or 148% of their measured size. Differences between metals' self-diffusion were off by 0.50 eV, or 54% of their measured size. Most guests' measurements are of the triple product, which includes segregation, and were compared with the route's top over the guest in the perfect crystal. The median of three of our higher-energy boundaries stood for a polycrystal. Each was taken in its easiest direction, though a real polycrystal needs the harder ones too."}, {"for": ["Co"], "about": "r²SCAN forms and saddles in the DFT code, from a learned potential's search, with the other methods as single points on those structures, scaled to their own lattices. They're at 0 K, with one defect in a small periodic cell. Each activation energy counts from the lowest state in its own cell, so a boundary that binds the mover can have a higher one than the crystal and still carry more. H, B, C, N and O were made to travel only as interstitials. This sort missed its lab check, of activation energies in metals. Differences between guests in one metal were off by 0.41 eV, or 148% of their measured size. Differences between metals' self-diffusion were off by 0.50 eV, or 54% of their measured size. Most guests' measurements are of the triple product, which includes segregation, and were compared with the route's top over the guest in the perfect crystal. The median of three of our higher-energy boundaries stood for a polycrystal. Each was taken in its easiest direction, though a real polycrystal needs the harder ones too."}], "members": [{"member": "H", "r²SCAN": -1.07, "PBEsol": -1.12, "RPBE": -1.02}, {"member": "B", "r²SCAN": -4.22, "PBEsol": -4.15, "RPBE": -3.87}, {"member": "C", "r²SCAN": -3.2, "PBEsol": -3.18, "RPBE": -2.89}, {"member": "N", "r²SCAN": -2.62, "PBEsol": -2.53, "RPBE": -2.43}, {"member": "O", "r²SCAN": -3.14, "PBEsol": -2.97, "RPBE": -2.84}, {"member": "F", "r²SCAN": -3.48, "PBEsol": -3.26, "RPBE": -3.12}, {"member": "Mg", "r²SCAN": -1.36, "PBEsol": -1.28, "RPBE": -1.29}, {"member": "Al", "r²SCAN": -0.74, "PBEsol": -0.63, "RPBE": -0.61}, {"member": "Si", "r²SCAN": -1.72, "PBEsol": -1.56, "RPBE": -1.53}, {"member": "P", "r²SCAN": -3.01, "PBEsol": -2.65, "RPBE": -2.75}, {"member": "S", "r²SCAN": -3.71, "PBEsol": -3.29, "RPBE": -3.22}, {"member": "Cl", "r²SCAN": -3.21, "PBEsol": -2.85, "RPBE": -2.73}, {"member": "Ti", "r²SCAN": -0.48, "PBEsol": -0.37, "RPBE": -0.44}, {"member": "Co", "r²SCAN": -1.3, "PBEsol": -1.68, "RPBE": -1.4}, {"member": "Ni", "r²SCAN": -1.69, "PBEsol": -1.62, "RPBE": -1.44}, {"member": "Cu", "r²SCAN": -1.25, "PBEsol": -1.17, "RPBE": -1.02}, {"member": "Mo", "r²SCAN": -0.2, "PBEsol": -0.16, "RPBE": -0.18}, {"member": "Ru", "r²SCAN": -1.51, "PBEsol": -1.42, "RPBE": -1.37}, {"member": "Ta", "note": "For Ta as an interstitial, or on a site beside an interstitial W atom, at the boundary: its highest hop along [1-10] moves 4 atoms at once, by 8.2 Å in all, in a cell only 9.0 Å wide, so its barrier may depend on that width.", "r²SCAN": -0.67, "PBEsol": -0.62, "RPBE": -0.62}, {"member": "Re", "r²SCAN": -0.77, "PBEsol": -0.73, "RPBE": -0.73}], "agreement": {"margin": 0.05, "PBEsol against r²SCAN": {"on_each_member's_sign": {"agree": 20, "disagree": 0}, "on_each_pair's_order": {"agree": 178, "disagree": 5, "too_close_to_tell": 7}, "mean_difference": 0.105, "mean_absolute_difference_as_percent_of_the_mean_size": 7.5, "mean_absolute_difference_in_changes_between_members_as_percent_of_their_mean_size": 12.0}, "RPBE against r²SCAN": {"on_each_member's_sign": {"agree": 20, "disagree": 0}, "on_each_pair's_order": {"agree": 178, "disagree": 2, "too_close_to_tell": 10}, "mean_difference": 0.192, "mean_absolute_difference_as_percent_of_the_mean_size": 10.3, "mean_absolute_difference_in_changes_between_members_as_percent_of_their_mean_size": 13.0}}}, {"quantity": "activation energy in the easiest direction less the perfect crystal's, in eV", "methods_and_checks": [{"for": ["H", "B", "C", "N", "O", "F", "Mg", "Al", "Si", "P", "S", "Cl", "Ti", "Ni", "Cu", "Mo", "Ru", "Ta", "W's own atoms", "Re"], "about": "r²SCAN forms and saddles in the DFT code, from a learned potential's search, with the other methods as single points on those structures, scaled to their own lattices. They're at 0 K, with one defect in a small periodic cell. Each activation energy counts from the lowest state in its own cell, so a boundary that binds the mover can have a higher one than the crystal and still carry more. H, B, C, N and O were made to travel only as interstitials. This sort missed its lab check, of activation energies in metals. Differences between guests in one metal were off by 0.41 eV, or 148% of their measured size. Differences between metals' self-diffusion were off by 0.50 eV, or 54% of their measured size. Most guests' measurements are of the triple product, which includes segregation, and were compared with the route's top over the guest in the perfect crystal. The median of three of our higher-energy boundaries stood for a polycrystal. Each was taken in its easiest direction, though a real polycrystal needs the harder ones too."}, {"for": ["Co"], "about": "r²SCAN forms and saddles in the DFT code, from a learned potential's search, with the other methods as single points on those structures, scaled to their own lattices. They're at 0 K, with one defect in a small periodic cell. Each activation energy counts from the lowest state in its own cell, so a boundary that binds the mover can have a higher one than the crystal and still carry more. H, B, C, N and O were made to travel only as interstitials. This sort missed its lab check, of activation energies in metals. Differences between guests in one metal were off by 0.41 eV, or 148% of their measured size. Differences between metals' self-diffusion were off by 0.50 eV, or 54% of their measured size. Most guests' measurements are of the triple product, which includes segregation, and were compared with the route's top over the guest in the perfect crystal. The median of three of our higher-energy boundaries stood for a polycrystal. Each was taken in its easiest direction, though a real polycrystal needs the harder ones too."}], "members": [{"member": "H", "r²SCAN": 0.02, "PBEsol": 0.07, "RPBE": 0.03}, {"member": "B", "r²SCAN": 0.48, "PBEsol": 0.55, "RPBE": 0.48}, {"member": "C", "r²SCAN": 0.09, "PBEsol": 0.25, "RPBE": 0.15}, {"member": "N", "r²SCAN": 0.12, "PBEsol": 0.25, "RPBE": 0.21}, {"member": "O", "r²SCAN": 0.83, "PBEsol": 0.78, "RPBE": 0.67}, {"member": "F", "r²SCAN": -0.03, "PBEsol": -0.18, "RPBE": -0.26}, {"member": "Mg", "r²SCAN": -1.7, "PBEsol": -1.43, "RPBE": -1.18}, {"member": "Al", "r²SCAN": -2.94, "PBEsol": -2.73, "RPBE": -2.55}, {"member": "Si", "r²SCAN": -3.15, "PBEsol": -2.91, "RPBE": -2.78}, {"member": "P", "r²SCAN": -3.29, "PBEsol": -3.24, "RPBE": -3.03}, {"member": "S", "r²SCAN": -2.22, "PBEsol": -2.46, "RPBE": -2.23}, {"member": "Cl", "r²SCAN": -2.35, "PBEsol": -2.5, "RPBE": -2.34}, {"member": "Ti", "r²SCAN": -2.4, "PBEsol": -2.34, "RPBE": -1.94}, {"member": "Co", "r²SCAN": -3.34, "PBEsol": -3.01, "RPBE": -2.89}, {"member": "Ni", "r²SCAN": -3.25, "PBEsol": -2.96, "RPBE": -2.82}, {"member": "Cu", "r²SCAN": -3.35, "PBEsol": -3.09, "RPBE": -2.93}, {"member": "Mo", "r²SCAN": -2.67, "PBEsol": -2.43, "RPBE": -2.2}, {"member": "Ru", "r²SCAN": -2.22, "PBEsol": -1.99, "RPBE": -1.84}, {"member": "Ta", "note": "For Ta as an interstitial, or on a site beside an interstitial W atom, at the boundary: its highest hop along [1-10] moves 4 atoms at once, by 8.2 Å in all, in a cell only 9.0 Å wide, so its barrier may depend on that width.", "r²SCAN": -1.56, "PBEsol": -1.4, "RPBE": -1.12}, {"member": "W's own atoms", "r²SCAN": -2.89, "PBEsol": -2.66, "RPBE": -2.49}, {"member": "Re", "r²SCAN": -2.21, "PBEsol": -1.94, "RPBE": -1.76}], "agreement": {"margin": 0.05, "PBEsol against r²SCAN": {"on_each_member's_sign": {"agree": 19, "disagree": 0, "too_close_to_tell": 2}, "on_each_pair's_order": {"agree": 192, "disagree": 3, "too_close_to_tell": 15}, "mean_difference": 0.127, "mean_absolute_difference_as_percent_of_the_mean_size": 9.3, "mean_absolute_difference_in_changes_between_members_as_percent_of_their_mean_size": 11.2}, "RPBE against r²SCAN": {"on_each_member's_sign": {"agree": 19, "disagree": 0, "too_close_to_tell": 2}, "on_each_pair's_order": {"agree": 195, "disagree": 3, "too_close_to_tell": 12}, "mean_difference": 0.248, "mean_absolute_difference_as_percent_of_the_mean_size": 14.6, "mean_absolute_difference_in_changes_between_members_as_percent_of_their_mean_size": 16.3}}}, {"quantity": "activation energy of that mover's dilute flux in the easiest direction less the perfect crystal's, in eV (with the segregation energy counted)", "methods_and_checks": [{"for": ["H", "B", "C", "N", "O", "F", "Mg", "Al", "Si", "P", "S", "Cl", "Ti", "Ni", "Cu", "Mo", "Ru", "Ta", "Re"], "about": "r²SCAN forms and saddles in the DFT code, from a learned potential's search, with the other methods as single points on those structures, scaled to their own lattices. They're at 0 K, with one defect in a small periodic cell. Each activation energy counts from the lowest state in its own cell, so a boundary that binds the mover can have a higher one than the crystal and still carry more. H, B, C, N and O were made to travel only as interstitials. This sort missed its lab check, of activation energies in metals. Differences between guests in one metal were off by 0.41 eV, or 148% of their measured size. Differences between metals' self-diffusion were off by 0.50 eV, or 54% of their measured size. Most guests' measurements are of the triple product, which includes segregation, and were compared with the route's top over the guest in the perfect crystal. The median of three of our higher-energy boundaries stood for a polycrystal. Each was taken in its easiest direction, though a real polycrystal needs the harder ones too."}, {"for": ["Co"], "about": "r²SCAN forms and saddles in the DFT code, from a learned potential's search, with the other methods as single points on those structures, scaled to their own lattices. They're at 0 K, with one defect in a small periodic cell. Each activation energy counts from the lowest state in its own cell, so a boundary that binds the mover can have a higher one than the crystal and still carry more. H, B, C, N and O were made to travel only as interstitials. This sort missed its lab check, of activation energies in metals. Differences between guests in one metal were off by 0.41 eV, or 148% of their measured size. Differences between metals' self-diffusion were off by 0.50 eV, or 54% of their measured size. Most guests' measurements are of the triple product, which includes segregation, and were compared with the route's top over the guest in the perfect crystal. The median of three of our higher-energy boundaries stood for a polycrystal. Each was taken in its easiest direction, though a real polycrystal needs the harder ones too."}], "members": [{"member": "H", "r²SCAN": -1.05, "PBEsol": -1.05, "RPBE": -0.99}, {"member": "B", "r²SCAN": -3.74, "PBEsol": -3.6, "RPBE": -3.4}, {"member": "C", "r²SCAN": -3.12, "PBEsol": -2.93, "RPBE": -2.74}, {"member": "N", "r²SCAN": -2.5, "PBEsol": -2.28, "RPBE": -2.22}, {"member": "O", "r²SCAN": -2.31, "PBEsol": -2.18, "RPBE": -2.17}, {"member": "F", "r²SCAN": -3.51, "PBEsol": -3.44, "RPBE": -3.38}, {"member": "Mg", "r²SCAN": -3.07, "PBEsol": -2.72, "RPBE": -2.47}, {"member": "Al", "r²SCAN": -3.68, "PBEsol": -3.36, "RPBE": -3.16}, {"member": "Si", "r²SCAN": -4.86, "PBEsol": -4.47, "RPBE": -4.31}, {"member": "P", "r²SCAN": -6.3, "PBEsol": -5.89, "RPBE": -5.77}, {"member": "S", "r²SCAN": -5.93, "PBEsol": -5.75, "RPBE": -5.45}, {"member": "Cl", "r²SCAN": -5.56, "PBEsol": -5.35, "RPBE": -5.07}, {"member": "Ti", "r²SCAN": -2.88, "PBEsol": -2.71, "RPBE": -2.39}, {"member": "Co", "r²SCAN": -4.64, "PBEsol": -4.69, "RPBE": -4.29}, {"member": "Ni", "r²SCAN": -4.94, "PBEsol": -4.58, "RPBE": -4.26}, {"member": "Cu", "r²SCAN": -4.61, "PBEsol": -4.26, "RPBE": -3.96}, {"member": "Mo", "r²SCAN": -2.87, "PBEsol": -2.58, "RPBE": -2.38}, {"member": "Ru", "r²SCAN": -3.73, "PBEsol": -3.41, "RPBE": -3.21}, {"member": "Ta", "note": "For Ta as an interstitial, or on a site beside an interstitial W atom, at the boundary: its highest hop along [1-10] moves 4 atoms at once, by 8.2 Å in all, in a cell only 9.0 Å wide, so its barrier may depend on that width.", "r²SCAN": -2.23, "PBEsol": -2.02, "RPBE": -1.74}, {"member": "Re", "r²SCAN": -2.98, "PBEsol": -2.67, "RPBE": -2.48}], "agreement": {"margin": 0.05, "PBEsol against r²SCAN": {"on_each_member's_sign": {"agree": 20, "disagree": 0}, "on_each_pair's_order": {"agree": 178, "disagree": 3, "too_close_to_tell": 9}, "mean_difference": 0.229, "mean_absolute_difference_as_percent_of_the_mean_size": 6.3, "mean_absolute_difference_in_changes_between_members_as_percent_of_their_mean_size": 9.4}, "RPBE against r²SCAN": {"on_each_member's_sign": {"agree": 20, "disagree": 0}, "on_each_pair's_order": {"agree": 177, "disagree": 2, "too_close_to_tell": 11}, "mean_difference": 0.433, "mean_absolute_difference_as_percent_of_the_mean_size": 11.6, "mean_absolute_difference_in_changes_between_members_as_percent_of_their_mean_size": 12.0}}}]}